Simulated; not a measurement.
{"property": "nucleation of a metal on a surface: a small cluster, flat against heaped", "metal": "Ir", "atoms": 2, "substrate": "monolayer 1T-PtSe₂", "series": ["Ir clusters on monolayer 1T-PtSe₂, by the number of atoms", "Clusters of 2 atoms on monolayer 1T-PtSe₂, by the metal", "Clusters of 2 Ir atoms, by the substrate"], "slab": "It's one free-standing layer. Its cell has 48 atoms.", "method": "Plane-wave PAW DFT, with a dipole correction, a 2×2 k-mesh and 0.03 eV of Gaussian smearing, from which the energies are extrapolated to none. r²SCAN+rVV10 (cutoff 570 eV) chose the structures. PBEsol (420 eV) and rev-vdW-DF2 (420 eV) relaxed those again wherever they give a value, with no wider search. Each of these has its own lattice constant. HSE06+D3(BJ) (420 eV) gives single points on r²SCAN+rVV10's structures. In the DFT code each final energy had a search for lower electronic states with collinear spins, which doesn't try every magnetic order. There is no spin–orbit, zero-point or thermal term, and no vibrations were calculated. The free atom is in each method's lowest state, which needn't be the real atom's.", "search": "The learned potentials PET-MAD-S v1.6.0 and PET-OMat-S v1.0.0 (with D3) and a third one relaxed 350 random, grown and altered starts, and any that split or came within 4.3 Å of its periodic image was dropped. r²SCAN+rVV10 at 450 eV on a 1×1 k-mesh shifted off Γ began to relax 16 of their low structures, and went on with 7, of which 5 had the full settings. A potential also chose some of the relaxations' steps, but every structure here ends on DFT's own forces (at most 0.06 eV/Å, or 0.08 in the other relaxed methods).", "definitions": "A cluster is heaped if an atom sits on top of others, or stands over 1.2 Å above one and clearly further from the slab, so an upright one counts. Any other is called flat, and can be tilted, puckered or even three-dimensional. Either may be a saddle. One under which a bond of the slab has parted counts apart, as reacted. Reactions, alloying and defects weren't searched for. But for their difference, the energies are of the lower of flat and heaped, and a positive binding is a gain.", "known_errors": "This method missed our own marks against measurements. In r²SCAN+rVV10, dimers' binding on metals had a median error of 47% (0.09 eV; always guessing the measured median gives 34%), too strong in 6 of 14, with the right sign in 10 of 11 changes over 0.1 eV. Lone atoms' binding, nearly all on metals, had a median error of 26% (0.53 eV; always guessing the measured median gives 15%), too strong in 21 of 26, with the right sign in 48 of 62 changes over 0.1 eV. Whether the flat cluster of six is the lower gave the observed wetting in 50 of 59 pairs, and wrongly said 'wets' in 9 and 'does not wet' in 0, while guessing that metals alone are wetted gets 50. No nitride, silica or passivated face was among these. A search of twice the effort from another seed, on 25 random pairs of this sort, ended over 0.1 eV lower for 8 of 129 structures and as much higher for 1 (by at most 1.2 eV, or 11% of that one's binding against free atoms). It found 6 forms that the first hadn't, and missed 3. With a denser mesh (and a metal one layer thicker) or a wider sheet, the binding per atom of 12 clusters of four against free atoms moved by at most 0.09 eV (2%). Heaped less flat moved by at most 0.11 eV (10% of its mean size), but for one case whose new search missed the lowest heap, by 2.0 eV.", "doubts": ["Some of these results are doubtful; see the notes after them."], "note": "Its flat form's atoms differ in height by 1.5 Å, so that form isn't a level layer.", "energies_eV": {"heaped less flat, for the whole cluster (positive if flat is lower)": {"r²SCAN+rVV10": 0.19, "HSE06+D3(BJ)": 0.32}, "binding per atom, against lone adatoms": {"r²SCAN+rVV10": 0.75, "PBEsol": 0.73, "HSE06+D3(BJ)": 0.84}, "binding of the last atom, against a lone adatom": {"r²SCAN+rVV10": 1.51, "PBEsol": 1.45, "HSE06+D3(BJ)": 1.68}, "energy per atom over the bulk metal": {"r²SCAN+rVV10": 3.94, "PBEsol": 3.89}, "binding per atom, against free atoms": {"r²SCAN+rVV10": 3.64, "PBEsol": 4.49, "HSE06+D3(BJ)": 3.39}}, "agreement_on_the_sign": {"heaped less flat, for the whole cluster (positive if flat is lower)": "all 2 methods agree", "binding per atom, against lone adatoms": "all 3 methods agree"}, "changes_of_form": ["In rev-vdW-DF2 the flat cluster reacted with the surface.", "In PBEsol the heaped cluster reacted with the surface."], "reacted_over_the_lowest_intact_in_r²SCAN+rVV10_eV": -1.83, "structures_in_r²SCAN+rVV10": {"surface_cell_ang": [[14.74, 0.0], [7.37, 12.76]], "flat": {"shape": "a line", "raised_atoms": 0, "distances_between_neighbours_ang": [2.43], "each_atom's_nearest_in_the_slab_ang": ["Se 2.26", "Se 2.28, Se 2.47, Se 2.48"], "heights_over_the_clean_slab's_highest_atom_but_H_ang": [2.52, 0.98], "largest_move_of_a_slab_atom_but_H_ang": 0.47, "bader_charge_e": -0.03, "atoms'_Hirshfeld_moments_muB": [0.6, 0.4], "moment_of_the_cell_muB": 2.0, "highest_filled_and_lowest_empty_level_on_the_mesh_from_the_vacuum_eV": [-4.71, -4.59], "binding_within_the_cluster_lifted_off_and_frozen_eV": 3.72, "binding_of_that_frozen_cluster_to_the_slab_eV": 3.56, "distance_to_its_periodic_image_ang": 13.2, "atoms_from_its_middle_ang": ["Ir 0.00 -0.94 0.77", "Ir 0.00 0.94 -0.77"], "nearest_slab_atoms_ang": ["Se 0.00 -1.24 -1.47", "Se -1.76 2.35 -1.79", "Se 1.76 2.35 -1.79", "Pt 0.00 1.48 -3.38"]}, "heaped": {"shape": "a line", "raised_atoms": 1, "distances_between_neighbours_ang": [2.29], "each_atom's_nearest_in_the_slab_ang": ["Se 3.44", "Se 2.36, Se 2.49, Se 2.50, Pt 2.68"], "heights_over_the_clean_slab's_highest_atom_but_H_ang": [3.32, 1.07], "largest_move_of_a_slab_atom_but_H_ang": 0.6, "bader_charge_e": 0.04, "atoms'_Hirshfeld_moments_muB": [-2.0, -0.4], "moment_of_the_cell_muB": -2.0, "highest_filled_and_lowest_empty_level_on_the_mesh_from_the_vacuum_eV": [-5.11, -4.84], "binding_within_the_cluster_lifted_off_and_frozen_eV": 3.96, "binding_of_that_frozen_cluster_to_the_slab_eV": 3.13, "distance_to_its_periodic_image_ang": 14.5, "atoms_from_its_middle_ang": ["Ir -0.18 0.14 1.12", "Ir 0.18 -0.14 -1.12"], "nearest_slab_atoms_ang": ["Se -1.79 0.98 -1.80", "Se 0.46 -2.36 -2.23", "Se 2.24 0.70 -2.24", "Pt 0.57 -0.37 -3.77"]}, "reacted": {"shape": "a line", "distances_between_neighbours_ang": [2.55], "each_atom's_nearest_in_the_slab_ang": ["Se 2.32, Se 2.49, Pt 2.53", "Se 2.32, Se 2.49, Pt 2.53"], "heights_over_the_clean_slab's_highest_atom_but_H_ang": [0.91, 0.91], "slab_bonds_parted": {"Pt–Se": 2}, "largest_move_of_a_slab_atom_but_H_ang": 1.53, "bader_charge_e": 0.12, "atoms'_Hirshfeld_moments_muB": [0.0, 0.0], "moment_of_the_cell_muB": 0.0, "highest_filled_and_lowest_empty_level_on_the_mesh_from_the_vacuum_eV": [-4.98, -4.61], "distance_to_its_periodic_image_ang": 12.2, "atoms_from_its_middle_ang": ["Ir -0.64 1.11 0.00", "Ir 0.64 -1.11 0.00"], "nearest_slab_atoms_ang": ["Se -1.66 -0.96 0.29", "Se 1.01 2.71 -0.96", "Se 2.85 -0.49 -0.96", "Pt -0.81 1.79 -2.42", "Pt 1.15 -1.60 -2.42", "Se 1.04 -3.60 -0.88", "Se -2.60 2.70 -0.88"]}}, "states_in_HSE06+D3(BJ)": {"flat": {"moment_of_the_cell_muB": 2.0, "highest_filled_and_lowest_empty_level_on_the_mesh_from_the_vacuum_eV": [-4.87, -4.37]}, "heaped": {"moment_of_the_cell_muB": -2.0, "highest_filled_and_lowest_empty_level_on_the_mesh_from_the_vacuum_eV": [-5.29, -4.61]}, "clean slab": {"band_edges_from_the_vacuum_on_a_3x3_mesh_through_Gamma_eV": [-6.08, -4.12]}, "D3's_part_of_heaped_less_flat_which_can_jump_with_coordination_eV": 0.15}, "lone_adatom": {"binding_against_the_free_atom_eV": {"r²SCAN+rVV10": 2.88, "PBEsol": 3.76, "rev-vdW-DF2": 3.31, "HSE06+D3(BJ)": 2.56}, "in_r²SCAN+rVV10": {"each_atom's_nearest_in_the_slab_ang": ["Se 2.41, Se 2.41, Se 2.41"], "heights_over_the_clean_slab's_highest_atom_but_H_ang": [1.48], "largest_move_of_a_slab_atom_but_H_ang": 0.18, "bader_charge_e": 0.03, "atoms'_Hirshfeld_moments_muB": [0.7], "moment_of_the_cell_muB": 1.5, "work_function_eV": 4.97}}, "free_atom's_unpaired_electrons": {"r²SCAN+rVV10": 3.0, "PBEsol": 3.0, "rev-vdW-DF2": 3.0, "HSE06+D3(BJ)": 3.0}, "bulk_metal_cohesive_energy_eV": {"r²SCAN+rVV10": 7.58, "PBEsol": 8.38, "rev-vdW-DF2": 7.71}, "clean_slab_in_r²SCAN+rVV10": {"band_edges_from_the_vacuum_on_a_3x3_mesh_through_Gamma_eV": [-5.95, -4.36]}, "notes_on_the_results": {"doubts": ["With 1 and 2 Ir a reacted structure lies lower in r²SCAN+rVV10, so the intact ones that the energies use are only metastable."]}, "run_times": ["relaxations with a learned potential, and not DFT, 6 runs (49 to 50 atoms): 1 to 9 s each on one shared H100.", "search for a cluster's structures on the learned potential PET-MAD-S v1.6.0, 2 runs (49 to 50 atoms): 80 to 137 s each on 8 vCPUs (AMD EPYC, Intel Xeon).", "search for a cluster's structures on the learned potential PET-OMat-S v1.0.0, 2 runs (49 to 50 atoms): 66 to 171 s each on 8 vCPUs (AMD EPYC).", "r²SCAN+rVV10 points of a first look at a cluster, in the DFT code, 12 runs (49 to 50 atoms): 206 to 909 s each on 8 vCPUs (AMD EPYC, AMD EPYC 9755, Intel Xeon).", "r²SCAN+rVV10 points of a first look at a cluster (first steps chosen on PET-MAD-S v1.6.0, corrected to them), in the DFT code, 6 runs (49 to 50 atoms): 270 to 1,204 s each on 8 vCPUs (AMD EPYC, AMD EPYC 9755, Intel Xeon).", "r²SCAN+rVV10 points of a first look at a cluster (first steps chosen on PET-OMat-S v1.0.0, corrected to them), in the DFT code, 7 runs (49 to 50 atoms): 207 to 673 s each on 8 vCPUs (AMD EPYC, AMD EPYC 9755, Intel Xeon).", "r²SCAN+rVV10 points that relax a cluster, in the DFT code, 4 runs (49 to 50 atoms): 118 to 1,980 s each on 8 vCPUs (AMD EPYC, AMD EPYC 9755).", "r²SCAN+rVV10 points that relax a cluster (first steps chosen on PET-MAD-S v1.6.0, corrected to them), in the DFT code, 3 runs (49 to 50 atoms): 308 to 699 s each on 8 vCPUs (AMD EPYC, AMD EPYC 9755, Intel Xeon).", "r²SCAN+rVV10 points that relax a cluster (first steps chosen on PET-OMat-S v1.0.0, corrected to them), in the DFT code, 5 runs (49 to 50 atoms): 92 to 1,201 s each on 8 vCPUs (AMD EPYC 9755, Intel Xeon).", "r²SCAN+rVV10 points that relax a cluster, with the search for lower states, in the DFT code, 3 runs (50 atoms): 962 to 5,269 s each on 16 vCPUs (AMD EPYC 9755, Intel Xeon 6975P-C).", "r²SCAN+rVV10 points that relax a cluster, with the search for lower states (first steps chosen on PET-OMat-S v1.0.0, corrected to them), in the DFT code, 3 runs (49 to 50 atoms): 576 to 1,138 s each on 16 vCPUs (Intel Xeon, Intel Xeon 6975P-C).", "r²SCAN+rVV10 points that relax a cluster, with the search for lower states (first steps chosen on PET-MAD-S v1.6.0, corrected to them), in the DFT code (50 atoms): 760 s on 16 vCPUs (AMD EPYC).", "PBEsol points that relax a cluster, with the search for lower states, in the DFT code, 3 runs (50 atoms): 309 to 768 s each on 16 vCPUs (AMD EPYC, Intel Xeon).", "rev-vdW-DF2 points that relax a cluster, with the search for lower states, in the DFT code, 2 runs (50 atoms): 648 to 2,137 s each on 16 vCPUs (AMD EPYC, Intel Xeon).", "HSE06+D3(BJ) single point of a cluster on its slab, with the search for lower states, in the DFT code, 3 runs (49 to 50 atoms): 41 to 145 s each on one H100.", "r²SCAN+rVV10 single points of a cluster lifted off its slab, with the search for lower states, in the DFT code, 2 runs (2 atoms): 266 to 914 s each on 8 vCPUs (Intel Xeon).", "r²SCAN+rVV10 scan of a sheet's lattice constant in the DFT code (3 atoms): 21 s on 8 vCPUs (AMD EPYC).", "r²SCAN+rVV10 relaxation of a clean slab (48 atoms): 205 s on 16 vCPUs (AMD EPYC).", "test of whether clusters break a slab's bonds, on the learned potential PET-MAD-S v1.6.0 (52 atoms): 62 s on 4 vCPUs (Intel Xeon).", "test of whether clusters break a slab's bonds, on the learned potential PET-OMat-S v1.0.0 (52 atoms): 51 s on 4 vCPUs (Intel Xeon).", "drawing of a cluster's random starts, 14 runs (49 to 54 atoms): 3 to 6 s each on 4 vCPUs (AMD EPYC, Intel Xeon).", "PBEsol scan of a sheet's lattice constant in the DFT code (3 atoms): 13 s on 8 vCPUs (AMD EPYC).", "PBEsol relaxation of a clean slab, 2 runs (48 atoms): 14 to 170 s each on 16 vCPUs (AMD EPYC, Intel Xeon).", "PBEsol points that relax a cluster, with the search for lower states (first steps chosen on PET-OMat-S v1.0.0, corrected to them), in the DFT code (49 atoms): 293 s on 16 vCPUs (AMD EPYC 9755).", "rev-vdW-DF2 scan of a sheet's lattice constant in the DFT code (3 atoms): 20 s on 8 vCPUs (AMD EPYC).", "rev-vdW-DF2 relaxation of a clean slab, 2 runs (48 atoms): 17 to 191 s each on 16 vCPUs (AMD EPYC, Intel Xeon).", "rev-vdW-DF2 points that relax a cluster, with the search for lower states (first steps chosen on PET-OMat-S v1.0.0, corrected to them), in the DFT code (49 atoms): 635 s on 16 vCPUs (Intel Xeon Platinum 8175M).", "r²SCAN+rVV10 single point of a clean slab, with the search for lower states, in the DFT code (48 atoms): 186 s on 16 vCPUs (AMD EPYC).", "r²SCAN+rVV10 states of a free atom in the DFT code (1 atoms): 242 s on 8 vCPUs (AMD EPYC).", "r²SCAN+rVV10 relaxation of a bulk metal in the DFT code (1 atoms): 12 s on 8 vCPUs (AMD EPYC).", "r²SCAN+rVV10 single point of a clean slab, for its band edges, in the DFT code (48 atoms): 9 s on one H200.", "PBEsol single point of a clean slab, with the search for lower states, in the DFT code (48 atoms): 60 s on 16 vCPUs (AMD EPYC).", "PBEsol states of a free atom in the DFT code (1 atoms): 30 s on 8 vCPUs (AMD EPYC).", "PBEsol relaxation of a bulk metal in the DFT code (1 atoms): 8 s on 8 vCPUs (AMD EPYC).", "rev-vdW-DF2 single point of a clean slab, with the search for lower states, in the DFT code (48 atoms): 66 s on 16 vCPUs (AMD EPYC).", "rev-vdW-DF2 states of a free atom in the DFT code (1 atoms): 164 s on 8 vCPUs (AMD EPYC).", "rev-vdW-DF2 relaxation of a bulk metal in the DFT code (1 atoms): 7 s on 8 vCPUs (AMD EPYC).", "HSE06+D3(BJ) single point of a clean slab, with the search for lower states, in the DFT code (48 atoms): 43 s on one H200.", "HSE06+D3(BJ) states of a free atom in the DFT code (1 atoms): 198 s on 8 vCPUs (AMD EPYC).", "HSE06+D3(BJ) single point of a clean slab, for its band edges, in the DFT code (48 atoms): 16 s on one H200."]}